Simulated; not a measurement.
{"reaction": "Ir(acac)(CO) + Cl2 → Ir(acac)Cl2(CO)", "what": "Oxidative addition in the gas: the metal inserts into the Cl–Cl bond of Cl2.", "abbreviations": {"acac": "acetylacetonate, C5H7O2"}, "about": "One reaction of two uncharged molecules in the gas. The first is a precursor for atomic layer or chemical vapour deposition, a fragment of one or the product of its earlier exchanges, and the other a co-reactant, etchant, by-product or radical that it may meet. Such reactions run where doses overlap, and are only analogues of those on a surface. The reaction was listed by rule, so the same pair may react faster in another way, and its molecules may never have been made. Each is taken as a monomer, though some, such as BH3 and many of Al's, dimerise. Formulas show which atoms are joined, and no multiple bonds.", "method": {"program": "PySCF 2.15.1, in Gaussian basis sets with density fitting. Elements beyond Kr have scalar-relativistic core potentials, and lighter ones no relativity.", "search": "The learned potential OrbMol-v2 searched each molecule's shapes, conformers and spins. It sought the path from random guesses with the bonds half made, and by drawing the free molecules together, and followed each saddle down on both sides. Isomers of one complex are taken to interconvert freely.", "structures": "The lowest few forms of each molecule and the lowest path's saddles were relaxed in ωB97X-D3(BJ), in def2-TZVP with def2-SVP on C and H. So were that path's intermediates, and the reactants' complex and the deepest one where the potential binds them by over 34 kJ/mol, in one whole spin. That functional also gave the harmonic vibrations (by finite differences), the dipoles, the Mayer bond orders and the Hirshfeld charges, whose free atoms are spherical, spin-restricted Hartree–Fock ones.", "energies": "Single points on those structures in def2-TZVPD, with no counterpoise correction. ωB97M-V is the main method, and each molecule has the spin that is lowest in it. Open shells are unrestricted, and so is a singlet saddle, pair's complex or molecule with a partly filled d shell, where ωB97X-D3(BJ) finds that lower. Those states were tested for stability only in that functional, from which the others start. The d⁰ molecules of Cr, Ru and Os were tested too, unless a doubt says otherwise, but are taken as open shells only where all four functionals prefer that by 8 kJ/mol or more, since exact exchange favours it. Other singlet molecules are restricted and untested. r²SCAN has no exact exchange, and usually puts barriers too low. Spin–orbit coupling is left out, but for the levels of free O, OH and halogen atoms, which are from separate first-order PBE0 runs in our DFT code.", "thermal_terms": "Ideal gases at 1 bar, of rigid rotors with unscaled harmonic vibrations, each in one conformer. The entropy of modes under about 100 cm⁻¹ is damped by Grimme's formula. All the methods share these terms."}, "known_errors": ["Against measurements on small molecules, ωB97M-V missed three of our five marks. Its reaction enthalpies are off by 7 kJ/mol on average (8%) in 27 cases with no transition metal, which passed, and by 20 (24%) in 14 with one, which missed. Its 16 rates of abstraction are off threefold on average, which passed. Its 12 other rates are off twentyfold, and their changes between like cases by 106%, which missed. The worst are its only two of transition metals: Ti(NMe2)4 with NH3 is ten million times too slow, for no known reason, and Fe(CO)4 with H2, which changes spin, 20,000 times too fast. Its 20 activation energies are off by 7 kJ/mol (42%), which missed. In that order CCSD(T), which lacks that Ti case, is off by 6%, 16%, elevenfold, eightfold and 21%. Four more cases have no calculated rate. Nearly all the rates are of silanes and germanes, and none is of Mo, W, Ru, Rh or Ir, nor of an exchange between centres, a silylation, an addition to an oxo or a transfer of O.", "In 47 random cases with a rate, most of them small, a separate search from other random starts gave one over ten times higher in 1 (2%), by 300,000 times, and over ten times lower in 2.", "DFT refines only the potential's lowest saddle for a stage, unless that fails. "], "molecules": {"Ir(acac)(CO)": {"spin": "singlet", "charges_e": ["Ir +0.11"], "dipole_D": 4.44, "symmetry_number": 1}, "Cl2": {"spin": "singlet", "reacting_bonds": ["Cl–Cl 1.98 Å, order 1.10"], "charges_e": ["Cl -0.00"], "dipole_D": 0.0, "symmetry_number": 2}, "Ir(acac)Cl2(CO)": {"spin": "singlet", "reacting_bonds": ["Ir–Cl 2.28 Å, order 0.92"], "charges_e": ["Ir +0.39"], "dipole_D": 8.38, "symmetry_number": 1}}, "the_parted_bond_in_the_product": "Cl–Cl 3.27 Å, order 0.00", "reaction_enthalpy_at_298_K_kJ_mol": {"ωB97M-V": -321.8, "PW6B95-D3(BJ)": -314.1, "PBE0-D3(BJ)": -325.8, "r²SCAN-D4": -343.1, "range": "29.0 kJ/mol, 9% of their mean size", "signs": "agree"}, "of_which_zero_point_kJ_mol": 3.9, "reaction_entropy_at_298_K_J_mol_K": -156.0, "ωB97M-V_reaction_free_energy_at_1_bar_kJ_mol": {"100 °C": -263.0, "200 °C": -246.8, "300 °C": -230.6, "400 °C": -214.5}, "paths": [{"whole_spin": "singlet", "tries": 88, "path": "The lowest found, which DFT didn't confirm whole, so it has no rate. A lower one may exist.", "stages": [{"no_saddle_in_DFT": "The potential has one between the reactants' complex and the product. DFT converged one from it, but its descents didn't reach those minima.", "electronic_energy_of_the_potentials_saddle_over_the_free_reactants_kJ_mol": {"ωB97M-V": -119.0, "PW6B95-D3(BJ)": -122.8, "PBE0-D3(BJ)": -130.3, "r²SCAN-D4": -145.0, "range": "26.0 kJ/mol, 20% of their mean size", "signs": "agree"}}], "lowest_complexes_found": [{"what": "the reactants' complex", "enthalpy_over_the_free_reactants_at_298_K_kJ_mol": {"ωB97M-V": -133.2, "PW6B95-D3(BJ)": -148.1, "PBE0-D3(BJ)": -158.8, "r²SCAN-D4": -180.3, "range": "47.1 kJ/mol, 30% of their mean size", "signs": "agree"}, "entropy_at_298_K_J_mol_K": -146.6, "parting": ["Cl–Cl 2.09 Å, order 0.85"], "forming": ["Ir–Cl 2.21 Å, order 0.89", "Ir–Cl 3.61 Å, order 0.20"], "charge_on_the_first_reactants_atoms_e": -0.05}]}], "run_times": ["search over shapes, conformers and spins, with the learned potential OrbMol-v2, 3 runs (2 to 19 atoms): 12 to 97 s each on 4 vCPUs (AMD EPYC).", "ωB97X-D3(BJ) relaxations and vibrations, and single points in four functionals, in PySCF (17 atoms): 4,318 s on 8 vCPUs (AMD EPYC).", "ωB97X-D3(BJ) relaxations and vibrations, and single points in four functionals, in PySCF (2 atoms): 15 s on 4 vCPUs (Intel Xeon).", "ωB97X-D3(BJ) relaxations and vibrations, and single points in four functionals, in PySCF, 2 runs (19 atoms): 2,357 to 5,357 s each on 16 vCPUs (AMD EPYC).", "search for a reaction's path, with the learned potential OrbMol-v2 (19 atoms): 1,078 s on 16 vCPUs (AMD EPYC).", "ωB97X-D3(BJ) saddle search and vibrations, and single points in four functionals, in PySCF (19 atoms): 29,374 s on 16 vCPUs (Intel Xeon).", "ωB97X-D3(BJ) relaxation of a complex, its vibrations, and single points in four functionals, in PySCF (19 atoms): 3,845 s on 16 vCPUs (Intel Xeon)."]}